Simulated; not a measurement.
{"film": "amorphous SnO₂", "defect": "an oxygen vacancy", "series": "Oxygen vacancies in amorphous SnO₂, from site to site", "method": "Plane-wave PAW DFT in our DFT code, at the one k-point (¼, ¼, ¼) and at the film's own fixed lattice. r²SCAN found the structures, with the middle of a smooth cutoff at 330 eV in the searches and then at 540 eV. HSE06, DD-PBE0 and HISS are single points at those structures, at 510 eV. DD-PBE0 has 1/ε∞ = 0.259 of exact exchange, by the film's calculated ε∞, and HISS is a double range-separated hybrid. An even number of electrons was relaxed without spin, and then tested for a lower magnetic state in r²SCAN, but in the hybrids only at saddles with a narrow gap. \"HSE06, relaxed\" is no single point, but has each structure converged again in HSE06. At each charge DFT relaxed starting structures about the site, and for a full shell that stayed there a learned potential proposed more. The lowest form at the site was taken, which needn't be the lowest in the cell. Where hops were searched, it then settled, step by step, into any lower minimum that it reaches with its electrons kept, either over less than 0.2 eV or, if that minimum is no hop away, by a way no higher than its lowest hop. Values are for the settled form unless they say otherwise. A vacancy lies at that O site of the perfect film which is left over when all O are matched to those by the least movement, so it can move while trapped electrons stay on some of the same metals. An ionised one often settles at another site, and its main level then includes that move. Annealing, which wasn't done, would let an ionised one find lower sites and the glass close up further about it, and so raise its levels. Where no other start held two electrons, some moved metals or an O by 1 to 3 Å to make room for them, and how fast such a form arises is unknown. A hop moves an O or H by over 1.5 Å to another site, or changes what an H is bonded to. It keeps any trapped electrons at every minimum and saddle on its way, and in r²SCAN has a barrier back of at least 0.15 eV. Its barrier is r²SCAN's highest saddle over the start, with no zero-point energy or correction for images. Where it has several, those within 0.1 eV of that one were tested too, and some lower ones, as where its prefactor is large. Its rate adds the waiting time over any of them that lengthens the wait by a quarter or more in some method. An untested one may still be the slowest. A rate is along that one way, and counts no time in any minimum but the start. A hop's end may fall further. A single hop may be undone, so these aren't the activation energies of diffusion. Climbing-image nudged elastic bands (NEBs) ran towards the likeliest neighbouring minima. A saddle was sought at each hump, and any that converged was relaxed down both sides, until saddles, or NEBs with no hump, joined the two ends, or a few rounds had run. The lowest hops found are given, with each sort of end in turn. Rates are from harmonic transition-state theory with quantum modes and no thermal expansion, times Skodje and Truhlar's tunnelling factor for a parabolic barrier. A prefactor is one saddle's rate divided by exp(−barrier/kT), so it includes the zero-point energy, which the barrier leaves out. Every method's rate has r²SCAN's prefactor, in which any other mode within 15 cm⁻¹ of zero counts as 15. The modes are the whole cell's, at the lower cutoff. Structures and charges are r²SCAN's. A metal counts as bonded to O and to H within 2.6 and 2.35 Å for Sn. A bond to O is broken or made if it passes that by 0.15 Å on both sides. Coordinates are in Å from the O, the vacant site, the H or the middle of two H.", "film's_making": "The film is modelled by 6 cubic and periodic cells of 156 atoms, with no surface and no hydrogen of their own. They're fully oxidised (Sn at +4), so no cation dopes them, and they have no carriers. A learned potential cooled each from a melt, at 30 K/ps from 1,900 to 700 K, at no pressure. r²SCAN relaxed the cells to zero pressure, though a cube keeps a shear stress, mostly of 1 to 2 GPa, and aged them: it put a vacancy (neutral, and +2) or a proton at each O, or a hydride beside each metal atom, relaxed, undid that and relaxed again, and kept forms that were over 0.04 eV lower with no O–O or metal–metal bond. A wider search can still find lower ones. A sputtered or ALD film isn't made so, and its structure may differ.", "known_errors": "A random sample of defects was repeated, across some tens of amorphous oxides of In or Sn with various other cations. At the same structures, 55 r²SCAN barriers differed in VASP by 0.04 eV (root mean square; 5% of their mean). Against the RPA at the same structures, 227 barriers differed by 14% of their mean in r²SCAN, 8% in HSE06, 7% in DD-PBE0 and 18% in HISS (root mean squares). On average r²SCAN's were 7% lower, and HISS's 7% higher. The following tests are of the same methods in amorphous In–Ga–Zn oxides, and not in this film. At 34 sites r²SCAN's search was repeated with twice the effort and another seed. Of their 50 lowest barriers, 37 stayed within 0.05 eV. The rest moved by a median of 24%, and three several-fold, mostly as the defect began in another form. At the full cutoff and with opposite finite differences, 12 hops' r²SCAN prefactors moved by 0.08 of a decade (root mean square; 20%), but the harmonic approximation itself wasn't tested. Converged again in cells eight times as large, in r²SCAN at the lower cutoff, 61 barriers moved by 0.10 eV (root mean square; 12% of their mean), and most where the defect rearranges the film widely. Nine more had saddles whose filled level lay over r²SCAN's conduction edge or within 0.3 eV of it, and at least four of those ionised. Even with their electrons kept at the defect, the nine fell by 25% on average (17% in HSE06 at those structures), and two by over 75%. ", "lab_check": "Nothing that this method gives for defects in this film has been checked against measurements. Against six measured amorphous oxides with Sn or Mg, HSE06's gaps were on average 31% too narrow, and HISS's and DD-PBE0's 12 and 15% off (root mean squares). What follows is of the same method in oxides of In, Ga and Zn alone. We found no measured barrier or rate that is known to be this defect's, so these values are unchecked. Models of films' anneals and transistors' drift that were built on like calculations have missed their tests against measurements.", "cell": {"atoms": "Sn52 O104", "side_Å": 12.62, "film's_density_g/cm³": 6.41}, "site": "cell 4, site 154 (Sn3), an O that was chosen at random, apart from its cell's others, but its defect then led to a lower form of the cell, in which it needn't be a typical one", "charges": [{"charge": "+2", "start": {"vacant_O_site_in_the_perfect_film": {"its_metals_(and_how_many_O_each_has)": "Sn at 2.04 Å (5 O), Sn at 2.08 Å (6 O), Sn at 2.15 Å (6 O)", "Bader_charge_e": -1.31, "electron's_potential_energy_over_the_mean_at_O_eV": 0.32}}, "search": "13 relaxations at neighbouring places, 17 NEBs and 20 saddles", "hops": [{"hop": "the vacancy moves", "saddles_on_the_way": 1, "film's_change": {"furthest_move": "O by 2.10 Å", "move_over_0.5_Å": "5 O and 3 Sn", "bonds_broken": "9 Sn–O", "bonds_made": "6 Sn–O"}, "saddle": {"its_unstable_mode_moves_most": "O", "moving_O's_metals": "Sn at 2.04 Å (6 O), Sn at 2.16 Å (5 O)", "atoms_within_3.5_Å_of_the_moving_O_xyz": "O 0.00 0.00 0.00; Sn -0.59 1.52 -1.24; Sn 0.82 -1.32 -1.50; O -0.39 -0.08 -2.49; Sn -1.84 -1.97 0.59; O 2.42 -1.28 -0.46; O -0.39 -2.80 -0.75; O -2.15 2.08 -0.21; O 0.64 2.97 -0.18; O -2.80 -0.92 -0.78; Sn -0.51 0.12 3.02; O -2.12 -0.77 2.19; O -0.86 2.05 2.45; O 2.00 1.67 2.24; O -0.44 -2.92 1.80", "imaginary_wavenumber_cm⁻¹": 58}, "end": {"metals_about_the_emptied_site": "Sn3"}, "end_over_the_start_eV": {"r²SCAN": 0.59, "HSE06": 0.68, "DD-PBE0": 0.68, "HISS": 0.78}, "barrier_eV": {"r²SCAN": 1.25, "HSE06": 1.28, "DD-PBE0": 1.29, "HISS": 1.34, "HSE06, relaxed": 1.27}, "barrier's_range_across_methods": {"eV": 0.09, "percent_of_their_mean": 7}, "zero-point_change_eV": -0.03, "rates": {"100 °C": {"prefactor_THz": 69.0, "log10_of_the_rate_per_second": {"r²SCAN": -3.0, "HSE06": -3.5, "DD-PBE0": -3.5, "HISS": -4.2, "HSE06, relaxed": -3.3}, "range_in_decades": 1.2}, "250 °C": {"prefactor_THz": 68.0, "log10_of_the_rate_per_second": {"r²SCAN": 1.8, "HSE06": 1.5, "DD-PBE0": 1.4, "HISS": 0.9, "HSE06, relaxed": 1.6}, "range_in_decades": 0.9}, "400 °C": {"prefactor_THz": 67.0, "log10_of_the_rate_per_second": {"r²SCAN": 4.5, "HSE06": 4.2, "DD-PBE0": 4.2, "HISS": 3.8, "HSE06, relaxed": 4.3}, "range_in_decades": 0.7}}, "notes": ["At the end, relaxing in HSE06 led to another structure, with a move of 0.8 Å, so that has no value."]}, {"hop": "the vacancy moves", "saddles_on_the_way": 2, "film's_change": {"furthest_move": "O by 2.62 Å", "move_over_0.5_Å": "7 O and 3 Sn", "bonds_broken": "9 Sn–O", "bonds_made": "7 Sn–O"}, "saddle": {"its_unstable_mode_moves_most": "O", "moving_O's_metals": "Sn at 2.00 Å (5 O), Sn at 2.13 Å (6 O), Sn at 2.57 Å (7 O)", "atoms_within_3.5_Å_of_the_moving_O_xyz": "O 0.00 0.00 0.00; Sn -1.65 -0.14 -1.13; Sn -0.39 1.67 1.26; O 0.76 0.32 2.28; O -2.27 1.06 0.46; Sn 0.09 -1.64 1.97; O -0.09 -0.86 -2.49; O 0.10 -3.00 0.39; Sn 0.58 -2.51 -1.60; O -2.04 -1.39 1.85; O 3.32 0.50 0.67; O 2.44 -2.22 -1.00; O -2.86 -1.76 -0.88", "imaginary_wavenumber_cm⁻¹": 124}, "end": {"metals_about_the_emptied_site": "Sn3"}, "end_over_the_start_eV": {"r²SCAN": 0.75, "HSE06": 0.44, "DD-PBE0": 0.42, "HISS": 0.1, "HSE06, relaxed": 0.43}, "barrier_eV": {"r²SCAN": 1.43, "HSE06": 1.31, "DD-PBE0": 1.31, "HISS": 1.25, "HSE06, relaxed": 1.24}, "barrier's_range_across_methods": {"eV": 0.19, "percent_of_their_mean": 14}, "zero-point_change_eV": 0.02, "rates": {"100 °C": {"prefactor_THz": 0.92, "log10_of_the_rate_per_second": {"r²SCAN": -7.3, "HSE06": -5.7, "DD-PBE0": -5.7, "HISS": -4.9, "HSE06, relaxed": -4.7}, "range_in_decades": 2.6}, "250 °C": {"prefactor_THz": 1.0, "log10_of_the_rate_per_second": {"r²SCAN": -1.7, "HSE06": -0.6, "DD-PBE0": -0.6, "HISS": 0.0, "HSE06, relaxed": 0.1}, "range_in_decades": 1.8}, "400 °C": {"prefactor_THz": 1.1, "log10_of_the_rate_per_second": {"r²SCAN": 1.4, "HSE06": 2.3, "DD-PBE0": 2.2, "HISS": 2.7, "HSE06, relaxed": 2.8}, "range_in_decades": 1.4}}}, {"hop": "the vacancy moves", "saddles_on_the_way": 2, "film's_change": {"furthest_move": "O by 3.10 Å", "move_over_0.5_Å": "13 O and 2 Sn", "bonds_broken": "13 Sn–O", "bonds_made": "11 Sn–O"}, "saddle": {"its_unstable_mode_moves_most": "O", "moving_O's_metals": "Sn at 1.99 Å (5 O), Sn at 2.15 Å (6 O), Sn at 2.24 Å (6 O)", "atoms_within_3.5_Å_of_the_moving_O_xyz": "O 0.00 0.00 0.00; Sn 1.64 -0.93 -0.62; Sn 0.16 2.14 -0.07; Sn -0.97 -1.32 1.52; O 0.33 -2.46 0.23; O 1.92 1.51 0.52; O -1.60 1.52 -1.26; O -2.50 -0.43 0.61; Sn -1.22 0.22 -2.68; O 2.07 0.74 -2.03; O -1.38 2.45 1.15; O -0.26 -1.62 -2.59; O -1.15 0.01 3.01; O 3.05 -0.81 0.70; Sn -3.07 1.61 0.39", "imaginary_wavenumber_cm⁻¹": 95}, "end": {"metals_about_the_emptied_site": "Sn4"}, "end_over_the_start_eV": {"r²SCAN": -0.88, "HSE06": -0.99, "DD-PBE0": -1.0, "HISS": -1.14, "HSE06, relaxed": -0.98}, "barrier_eV": {"r²SCAN": 1.55, "HSE06": 1.31, "DD-PBE0": 1.29, "HISS": 1.02, "HSE06, relaxed": 1.32}, "barrier's_range_across_methods": {"eV": 0.53, "percent_of_their_mean": 41}, "zero-point_change_eV": 0.05, "rates": {"100 °C": {"prefactor_THz": 2.7, "log10_of_the_rate_per_second": {"r²SCAN": -8.4, "HSE06": -5.3, "DD-PBE0": -5.0, "HISS": -1.3, "HSE06, relaxed": -5.4}, "range_in_decades": 7.1}, "250 °C": {"prefactor_THz": 3.8, "log10_of_the_rate_per_second": {"r²SCAN": -2.3, "HSE06": 0.0, "DD-PBE0": 0.1, "HISS": 2.8, "HSE06, relaxed": -0.2}, "range_in_decades": 5.1}, "400 °C": {"prefactor_THz": 4.4, "log10_of_the_rate_per_second": {"r²SCAN": 1.1, "HSE06": 2.8, "DD-PBE0": 3.0, "HISS": 5.0, "HSE06, relaxed": 2.7}, "range_in_decades": 3.9}}}]}, {"charge": "0", "start": {"vacant_O_site_in_the_perfect_film": {"its_metals_(and_how_many_O_each_has)": "Sn at 2.04 Å (5 O), Sn at 2.08 Å (6 O), Sn at 2.15 Å (6 O)", "Bader_charge_e": -1.31, "electron's_potential_energy_over_the_mean_at_O_eV": 0.32}, "trapped_electrons": {"in_a_bond_or_lone_pair_whose_level_is_mixed_with_r²SCAN's_highest_valence_state,_or_lies_under_it": "Sn with 3 O (and gains 0.70 e), Sn with 4 O (and gains 0.61 e)", "closest_of_those_metals": "Sn–Sn at 2.87 Å, against 3.23 in the perfect film"}}, "search": "14 relaxations at neighbouring places, 15 NEBs and 22 saddles", "ionising": "It can give electrons to the conduction band. In r²SCAN the lowest such way found has its top 0.63 eV over the start. That is only an upper bound, and has no rate, since the band lies well over its true edge at this k-point.", "hops": "None with a converged saddle and its electrons trapped all the way was found within about 3.5 eV, which doesn't show that there is none.", "notes": ["The search went on past any minimum in which its electrons stayed on the same two metals, or in the same lone pair of a Sn, Sb or Ge, and counted that as its own site."]}], "note_on_the_runs": "A run of rough relaxations has up to four, with the time of all and the steps of the longest.", "run_times": ["rough r²SCAN relaxations of a search, in our DFT code, 27 runs (155 atoms): 87 to 1,863 s each on 4 vCPUs (AMD EPYC, Intel Xeon).", "rough r²SCAN bands, with their saddles and descents, in our DFT code, 158 runs (155 atoms): 216 to 8,009 s each on 4 vCPUs (AMD EPYC, AMD EPYC 9755, Intel Xeon).", "r²SCAN saddle search and single point, in our DFT code, 4 runs (155 atoms): 187 to 680 s each on 8 vCPUs (AMD EPYC, Intel Xeon).", "single points in HSE06, DD-PBE0, HISS, with the search for lower states, in our DFT code, 6 runs (155 atoms): 35 to 52 s each on one H100.", "HSE06 saddle search and single point, in our DFT code, 3 runs (155 atoms): 31 to 43 s each on one H100.", "r²SCAN relaxation and single point, in our DFT code, 3 runs (155 atoms): 398 to 491 s each on 8 vCPUs (Intel Xeon).", "HSE06 relaxation and single point, in our DFT code, 3 runs (155 atoms): 20 to 21 s each on one H100.", "the whole cell's rough r²SCAN force constants, by finite differences, in our DFT code, 4 runs (155 atoms): 142 to 161 s each on one H100."]}